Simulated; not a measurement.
{"series": "The 180° wall on (11-20), the armchair inversion boundary, in bulk MgSe that is strained across its polar axis", "what_changes": "the biaxial strain", "about": "These values are gathered from the members' own records, and the series may have further members that aren't given here. A pair of members is compared in the methods that have both. The methods disagree on it if two put it in opposite orders, each by more than any stated margin, and it's otherwise too close to tell if one is within that margin. Signs are counted likewise. A percentage is null where the mean size is within the margin. Agreement between methods doesn't show that they're right.", "quantities": [{"quantity": "the wall's energy, in mJ/m²", "methods_and_checks": ["Plane-wave PAW DFT at 0 K in the DFT code. r²SCAN+rVV10, r²SCAN and PBEsol each have their own structures, and the LDA and HSE06 are single points on the first's, scaled to their own lattices. No directly measured wall energy was found to check these against."], "members": [{"member": "−3%", "r²SCAN+rVV10": 126.7, "r²SCAN": 114.5, "PBEsol": 110.9, "LDA": 123.6, "HSE06": 105.9}, {"member": "0%", "r²SCAN+rVV10": 97.4, "r²SCAN": 88.2, "PBEsol": 85.8, "LDA": 95.9, "HSE06": 82.0}, {"member": "+3%", "r²SCAN+rVV10": 71.0, "r²SCAN": 64.9, "PBEsol": 62.0, "LDA": 69.5, "HSE06": 60.8}], "agreement": {"margin": 2.0, "all methods": {"on_each_member's_sign": {"agree": 3, "disagree": 0}, "on_each_pair's_order": {"agree": 3, "disagree": 0}}, "r²SCAN against r²SCAN+rVV10": {"on_each_member's_sign": {"agree": 3, "disagree": 0}, "on_each_pair's_order": {"agree": 3, "disagree": 0}, "mean_difference": -9.17, "mean_absolute_difference_as_percent_of_the_mean_size": 9.3, "mean_absolute_difference_in_changes_between_members_as_percent_of_their_mean_size": 11.0}, "PBEsol against r²SCAN+rVV10": {"on_each_member's_sign": {"agree": 3, "disagree": 0}, "on_each_pair's_order": {"agree": 3, "disagree": 0}, "mean_difference": -12.1, "mean_absolute_difference_as_percent_of_the_mean_size": 12.3, "mean_absolute_difference_in_changes_between_members_as_percent_of_their_mean_size": 12.2}, "LDA against r²SCAN+rVV10": {"on_each_member's_sign": {"agree": 3, "disagree": 0}, "on_each_pair's_order": {"agree": 3, "disagree": 0}, "mean_difference": -2.03, "mean_absolute_difference_as_percent_of_the_mean_size": 2.1, "mean_absolute_difference_in_changes_between_members_as_percent_of_their_mean_size": 2.9}, "HSE06 against r²SCAN+rVV10": {"on_each_member's_sign": {"agree": 3, "disagree": 0}, "on_each_pair's_order": {"agree": 3, "disagree": 0}, "mean_difference": -15.5, "mean_absolute_difference_as_percent_of_the_mean_size": 15.7, "mean_absolute_difference_in_changes_between_members_as_percent_of_their_mean_size": 19.0}}}, {"quantity": "the barrier to one step of the whole wall, in mJ/m²", "methods_and_checks": ["Plane-wave PAW DFT at 0 K in the DFT code. r²SCAN+rVV10, r²SCAN and PBEsol each have their own structures, and the LDA and HSE06 are single points on the first's, scaled to their own lattices. These barriers are for a periodic cell, and none has been checked against a measurement. In AlN eight defects' effects on one changed by 100% of their mean size, on average, in a cell of twice the area."], "members": [{"member": "−3%", "r²SCAN+rVV10": 129.9, "r²SCAN": 128.0, "PBEsol": 119.4, "LDA": 127.5, "HSE06": 124.6}, {"member": "0%", "r²SCAN+rVV10": 96.7, "r²SCAN": 96.2, "PBEsol": 87.4, "LDA": 93.2, "HSE06": 93.7}, {"member": "+3%", "r²SCAN+rVV10": 67.4, "r²SCAN": 68.9, "PBEsol": 57.3, "LDA": 60.8, "HSE06": 66.7}], "agreement": {"margin": 2.0, "all methods": {"on_each_member's_sign": {"agree": 3, "disagree": 0}, "on_each_pair's_order": {"agree": 3, "disagree": 0}}, "r²SCAN against r²SCAN+rVV10": {"on_each_member's_sign": {"agree": 3, "disagree": 0}, "on_each_pair's_order": {"agree": 3, "disagree": 0}, "mean_difference": -0.3, "mean_absolute_difference_as_percent_of_the_mean_size": 1.3, "mean_absolute_difference_in_changes_between_members_as_percent_of_their_mean_size": 5.4}, "PBEsol against r²SCAN+rVV10": {"on_each_member's_sign": {"agree": 3, "disagree": 0}, "on_each_pair's_order": {"agree": 3, "disagree": 0}, "mean_difference": -9.97, "mean_absolute_difference_as_percent_of_the_mean_size": 10.2, "mean_absolute_difference_in_changes_between_members_as_percent_of_their_mean_size": 1.9}, "LDA against r²SCAN+rVV10": {"on_each_member's_sign": {"agree": 3, "disagree": 0}, "on_each_pair's_order": {"agree": 3, "disagree": 0}, "mean_difference": -4.17, "mean_absolute_difference_as_percent_of_the_mean_size": 4.3, "mean_absolute_difference_in_changes_between_members_as_percent_of_their_mean_size": 6.7}, "HSE06 against r²SCAN+rVV10": {"on_each_member's_sign": {"agree": 3, "disagree": 0}, "on_each_pair's_order": {"agree": 3, "disagree": 0}, "mean_difference": -3.0, "mean_absolute_difference_as_percent_of_the_mean_size": 3.1, "mean_absolute_difference_in_changes_between_members_as_percent_of_their_mean_size": 7.4}}}]}